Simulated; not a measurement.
{"series": "Ordered monolayers: R = ethyl; bare rutile SnO₂(110); 4.66 molecules per nm²", "what_changes": "the head", "about": "These values are gathered from the members' own records, and the series may have further members that aren't given here. A pair of members is compared in the methods that have both. The methods disagree on it if two put it in opposite orders, each by more than any stated margin, and it's otherwise too close to tell if one is within that margin. Signs are counted likewise. A percentage is null where the mean size is within the margin. Agreement between methods doesn't show that they're right.", "quantities": [{"quantity": "the energy of the equation, per molecule, in eV", "methods_and_checks": ["Plane-wave PAW DFT in VASP 6.6.1, at 0 K with no vibrations. rev-vdW-DF2 relaxed the structures, and r²SCAN+rVV10, optB88-vdW and BEEF-vdW are single points on those. These calculations missed our marks against measured monolayers, as their changes of work function are off by 69 to 87%, mostly too negative, and their energies are unchecked. A second, harder search of 55 random layers found a packing over 0.1 eV lower for 3 of them, by up to 0.3 eV (16%). It moved their changes of work function, which depend strongly on the packing, by about 0.14 eV (12%) on average, and by up to 1.6 eV."], "members": [{"member": "R–COOH → RCOO* + H*", "note": "Not every molecule has a bond to the face, going by distances. Protons moved as it relaxed. In each cell the molecules have given 1 to the face, where by the equation they give 2. The values are of the relaxed structure.", "rev-vdW-DF2": -1.93, "r²SCAN+rVV10": -2.17, "optB88-vdW": -2.08, "BEEF-vdW": -1.64}, {"member": "R–PO(OH)₂ → RPO₃H* + H*", "note": "Not every molecule has a bond to the face, going by distances.", "rev-vdW-DF2": -2.66, "r²SCAN+rVV10": -2.98, "optB88-vdW": -2.85, "BEEF-vdW": -2.12}], "agreement": {"margin": 0.1, "all methods": {"on_each_member's_sign": {"agree": 2, "disagree": 0}, "on_each_pair's_order": {"agree": 1, "disagree": 0}}, "r²SCAN+rVV10 against rev-vdW-DF2": {"on_each_member's_sign": {"agree": 2, "disagree": 0}, "on_each_pair's_order": {"agree": 1, "disagree": 0}, "mean_difference": -0.28, "mean_absolute_difference_as_percent_of_the_mean_size": 12.2, "mean_absolute_difference_in_changes_between_members_as_percent_of_their_mean_size": 11.0}, "optB88-vdW against rev-vdW-DF2": {"on_each_member's_sign": {"agree": 2, "disagree": 0}, "on_each_pair's_order": {"agree": 1, "disagree": 0}, "mean_difference": -0.17, "mean_absolute_difference_as_percent_of_the_mean_size": 7.4, "mean_absolute_difference_in_changes_between_members_as_percent_of_their_mean_size": 5.5}, "BEEF-vdW against rev-vdW-DF2": {"on_each_member's_sign": {"agree": 2, "disagree": 0}, "on_each_pair's_order": {"agree": 1, "disagree": 0}, "mean_difference": 0.415, "mean_absolute_difference_as_percent_of_the_mean_size": 18.1, "mean_absolute_difference_in_changes_between_members_as_percent_of_their_mean_size": 34.2}}}, {"quantity": "the change of work function, in eV", "methods_and_checks": ["Plane-wave PAW DFT in VASP 6.6.1, at 0 K with no vibrations. rev-vdW-DF2 relaxed the structures, and r²SCAN+rVV10, optB88-vdW and BEEF-vdW are single points on those. These calculations missed our marks against measured monolayers, as their changes of work function are off by 69 to 87%, mostly too negative, and their energies are unchecked. A second, harder search of 55 random layers found a packing over 0.1 eV lower for 3 of them, by up to 0.3 eV (16%). It moved their changes of work function, which depend strongly on the packing, by about 0.14 eV (12%) on average, and by up to 1.6 eV."], "members": [{"member": "R–COOH → RCOO* + H*", "note": "Not every molecule has a bond to the face, going by distances. Protons moved as it relaxed. In each cell the molecules have given 1 to the face, where by the equation they give 2. The values are of the relaxed structure.", "rev-vdW-DF2": -2.43, "r²SCAN+rVV10": -2.51, "optB88-vdW": -2.43, "BEEF-vdW": -2.35}, {"member": "R–PO(OH)₂ → RPO₃H* + H*", "note": "Not every molecule has a bond to the face, going by distances.", "rev-vdW-DF2": -2.02, "r²SCAN+rVV10": -2.07, "optB88-vdW": -2.02, "BEEF-vdW": -1.94}], "agreement": {"margin": 0.3, "all methods": {"on_each_member's_sign": {"agree": 2, "disagree": 0}, "on_each_pair's_order": {"agree": 1, "disagree": 0}}, "r²SCAN+rVV10 against rev-vdW-DF2": {"on_each_member's_sign": {"agree": 2, "disagree": 0}, "on_each_pair's_order": {"agree": 1, "disagree": 0}, "mean_difference": -0.065, "mean_absolute_difference_as_percent_of_the_mean_size": 2.9, "mean_absolute_difference_in_changes_between_members_as_percent_of_their_mean_size": 7.3}, "optB88-vdW against rev-vdW-DF2": {"on_each_member's_sign": {"agree": 2, "disagree": 0}, "on_each_pair's_order": {"agree": 1, "disagree": 0}, "mean_difference": 0.0, "mean_absolute_difference_as_percent_of_the_mean_size": 0.0, "mean_absolute_difference_in_changes_between_members_as_percent_of_their_mean_size": 0.0}, "BEEF-vdW against rev-vdW-DF2": {"on_each_member's_sign": {"agree": 2, "disagree": 0}, "on_each_pair's_order": {"agree": 1, "disagree": 0}, "mean_difference": 0.08, "mean_absolute_difference_as_percent_of_the_mean_size": 3.6, "mean_absolute_difference_in_changes_between_members_as_percent_of_their_mean_size": 0.0}}}]}